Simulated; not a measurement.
{"reaction": "ScBr3 + SiH3N(CH3)2 → Sc(N(CH3)2)Br2 + SiH3Br", "what": "Exchange of ligands in the gas: Br on Sc changes places with N(CH3)2 on the Si of SiH3N(CH3)2.", "about": "One reaction of two uncharged molecules in the gas. The first is a precursor for atomic layer or chemical vapour deposition, a fragment of one or the product of its earlier exchanges, and the other a co-reactant, etchant, by-product or radical that it may meet. Such reactions run where doses overlap, and are only analogues of those on a surface. The reaction was listed by rule, so the same pair may react faster in another way, and its molecules may never have been made. Each is taken as a monomer, though some, such as BH3 and many of Al's, dimerise. Formulas show which atoms are joined, and no multiple bonds.", "method": {"program": "PySCF 2.15.1, in Gaussian basis sets with density fitting. Elements beyond Kr have scalar-relativistic core potentials, and lighter ones no relativity.", "search": "The learned potential OrbMol-v2 searched each molecule's shapes, conformers and spins. It sought the path from random guesses with the bonds half made, and by drawing the free molecules together, and followed each saddle down on both sides. Isomers of one complex are taken to interconvert freely.", "structures": "The lowest few forms of each molecule and the lowest path's saddles were relaxed in ωB97X-D3(BJ), in def2-TZVP with def2-SVP on C and H. So were that path's intermediates, and the reactants' complex and the deepest one where the potential binds them by over 34 kJ/mol, in one whole spin. That functional also gave the harmonic vibrations (by finite differences), the dipoles, the Mayer bond orders and the Hirshfeld charges, whose free atoms are spherical, spin-restricted Hartree–Fock ones.", "energies": "Single points on those structures in def2-TZVPD, with no counterpoise correction. ωB97M-V is the main method, and each molecule has the spin that is lowest in it. Open shells are unrestricted, and so is a singlet saddle, pair's complex or molecule with a partly filled d shell, where ωB97X-D3(BJ) finds that lower. Those states were tested for stability only in that functional, from which the others start. The d⁰ molecules of Cr, Ru and Os were tested too, unless a doubt says otherwise, but are taken as open shells only where all four functionals prefer that by 8 kJ/mol or more, since exact exchange favours it. Other singlet molecules are restricted and untested. r²SCAN has no exact exchange, and usually puts barriers too low. Spin–orbit coupling is left out, but for the levels of free O, OH and halogen atoms, which are from separate first-order PBE0 runs in our DFT code.", "CCSD(T)": "On restricted Hartree–Fock orbitals with a frozen core, in def2-TZVPP, plus MP2's change on going to def2-QZVPP. It isn't extrapolated to a complete basis. Transition metals' outer s and p shells, and the d shells of Ga to Br and In to I, are correlated in these valence bases with no counterpoise correction, which overbinds their saddles and complexes (by up to 26 kJ/mol, or 39%, in a few tests in MP2).", "thermal_terms": "Ideal gases at 1 bar, of rigid rotors with unscaled harmonic vibrations, each in one conformer. The entropy of modes under about 100 cm⁻¹ is damped by Grimme's formula. All the methods share these terms.", "rates": "Transition-state theory from the free reactants over each saddle, with Eckart's tunnelling. That is in series with their meeting, as hard spheres 5 Å across, and with the products' parting, by detailed balance with such a meeting (or for a single product, with its falling apart at kT/h). They're forward rates, in the limit of high pressure, with any complex in a steady state. An error of 10 kJ/mol changes one eightfold at 300 °C. The shared entropies' error can be tenfold too, and isn't in the spread."}, "known_errors": ["Against measurements on small molecules, ωB97M-V missed three of our five marks. Its reaction enthalpies are off by 7 kJ/mol on average (8%) in 27 cases with no transition metal, which passed, and by 20 (24%) in 14 with one, which missed. Its 16 rates of abstraction are off threefold on average, which passed. Its 12 other rates are off twentyfold, and their changes between like cases by 106%, which missed. The worst are its only two of transition metals: Ti(NMe2)4 with NH3 is ten million times too slow, for no known reason, and Fe(CO)4 with H2, which changes spin, 20,000 times too fast. Its 20 activation energies are off by 7 kJ/mol (42%), which missed. In that order CCSD(T), which lacks that Ti case, is off by 6%, 16%, elevenfold, eightfold and 21%. Four more cases have no calculated rate. Nearly all the rates are of silanes and germanes, and none is of Mo, W, Ru, Rh or Ir, nor of an exchange between centres, a silylation, an addition to an oxo or a transfer of O.", "In 47 random cases with a rate, most of them small, a separate search from other random starts gave one over ten times higher in 1 (2%), by 300,000 times, and over ten times lower in 2.", "DFT refines only the potential's lowest saddle for a stage, unless that fails. "], "molecules": {"ScBr3": {"spin": "singlet", "reacting_bonds": ["Sc–Br 2.41 Å, order 1.12"], "charges_e": ["Sc +0.59"], "dipole_D": 0.01, "symmetry_number": 6}, "SiH3N(CH3)2": {"spin": "singlet", "reacting_bonds": ["Si–N 1.72 Å, order 1.11"], "charges_e": ["Si +0.34"], "dipole_D": 1.06, "symmetry_number": 1}, "Sc(N(CH3)2)Br2": {"spin": "singlet", "reacting_bonds": ["Sc–N 1.93 Å, order 1.09"], "charges_e": ["Sc +0.62"], "dipole_D": 3.68, "symmetry_number": 2}, "SiH3Br": {"spin": "singlet", "reacting_bonds": ["Si–Br 2.21 Å, order 1.13"], "charges_e": ["Si +0.31"], "dipole_D": 1.37, "symmetry_number": 3}}, "reaction_enthalpy_at_298_K_kJ_mol": {"ωB97M-V": 39.1, "PW6B95-D3(BJ)": 39.2, "PBE0-D3(BJ)": 36.3, "r²SCAN-D4": 37.6, "CCSD(T)": 40.7, "range": "4.4 kJ/mol, 11% of their mean size", "signs": "agree"}, "of_which_zero_point_kJ_mol": -1.8, "reaction_entropy_at_298_K_J_mol_K": -5.0, "ωB97M-V_reaction_free_energy_at_1_bar_kJ_mol": {"100 °C": 41.2, "200 °C": 41.8, "300 °C": 42.5, "400 °C": 43.2}, "paths": [{"whole_spin": "singlet", "tries": 64, "path": "The lowest found. A lower one may exist.", "stages": [{"no_barrier": "On the potential the free products can fall together into the reactants' complex with no barrier. ωB97X-D3(BJ) single points at 18 places on that approach, from +2 to -229 kJ/mol over those molecules in their lowest spins, show none over 4 kJ/mol, though one between two of them wouldn't show, and that functional and basis tend to bind more than ωB97M-V does."}], "lowest_complexes_found": [{"what": "the reactants' complex", "enthalpy_over_the_free_reactants_at_298_K_kJ_mol": {"ωB97M-V": -156.5, "PW6B95-D3(BJ)": -152.5, "PBE0-D3(BJ)": -153.8, "r²SCAN-D4": -149.0, "range": "7.5 kJ/mol, 5% of their mean size", "signs": "agree"}, "entropy_at_298_K_J_mol_K": -177.3, "parting": ["Sc–Br 2.45 Å, order 1.01", "Si–N 1.80 Å, order 0.83"], "forming": ["Sc–N 2.21 Å, order 0.45", "Si–Br 3.59 Å, order 0.03"], "charge_on_the_first_reactants_atoms_e": -0.31}]}], "rates": {"no_saddle": "The methods enter only by the reaction's free energy, so their agreement says nothing of the rate's error.", "°C": [100, 200, 300, 400], "log10_rate_constant_cm3_per_molecule_and_s": {"ωB97M-V": [-15.4, -14.2, -13.4, -12.8], "PW6B95-D3(BJ)": [-15.4, -14.2, -13.4, -12.8], "PBE0-D3(BJ)": [-15.0, -13.8, -13.1, -12.6], "r²SCAN-D4": [-15.1, -14.0, -13.2, -12.7], "CCSD(T)": [-15.6, -14.3, -13.5, -12.9], "range": [0.6, 0.5, 0.4, 0.3]}, "ωB97M-V_log10_chance_per_collision": [-5.8, -4.7, -3.9, -3.4], "ωB97M-V_limited_at_300_°C_by": "the products' parting, so this is only a ceiling, and the need to line up can make the real rate far lower"}, "doubts": ["Some of these results are doubtful; see the notes after them."], "notes_on_the_results": {"doubts": ["At 100 °C and 1 bar a complex's free energy in ωB97M-V is 90 kJ/mol under both the free reactants' and the products'. So once collisions have cooled it the pair can be held there, and the products may come far more slowly than this rate, which counts only free reactants."]}, "run_times": ["search over shapes, conformers and spins, with the learned potential OrbMol-v2, 4 runs (4 to 13 atoms): 15 to 32 s each on 4 vCPUs (AMD EPYC, Intel Xeon).", "ωB97X-D3(BJ) relaxations and vibrations, and single points in four functionals, in PySCF, 2 runs (4 to 12 atoms): 132 to 518 s each on 8 vCPUs (AMD EPYC).", "ωB97X-D3(BJ) relaxations and vibrations, and single points in four functionals, in PySCF, 2 runs (5 to 13 atoms): 60 to 245 s each on 4 vCPUs (AMD EPYC).", "search for a reaction's path, with the learned potential OrbMol-v2 (17 atoms): 560 s on 16 vCPUs (AMD EPYC).", "ωB97X-D3(BJ) single points along a path, in PySCF (17 atoms): 529 s on 16 vCPUs (AMD EPYC).", "ωB97X-D3(BJ) relaxation of a complex, its vibrations, and single points in four functionals, in PySCF (17 atoms): 1,594 s on 16 vCPUs (AMD EPYC).", "CCSD(T) in a triple-zeta basis, and MP2 in that and a quadruple-zeta one, in PySCF, 2 runs (4 to 13 atoms): 346 to 349 s each on 8 vCPUs (AMD EPYC).", "CCSD(T) in a triple-zeta basis, and MP2 in that and a quadruple-zeta one, in PySCF (12 atoms): 2,158 s on 16 vCPUs (AMD EPYC).", "CCSD(T) in a triple-zeta basis, and MP2 in that and a quadruple-zeta one, in PySCF (5 atoms): 31 s on 4 vCPUs (AMD EPYC)."]}